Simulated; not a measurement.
{"formula": "Sc4IrCl4", "space_group": "C2/c", "property": "plasma frequency and Fermi velocity", "method": {"name": "r²SCAN", "program": "The DFT code and BoltzTraP2 26.3.1", "known_error": "In our tests on 28 metals, its plasma frequencies missed the measured ones by 13% in the median and were mostly too high, most of all in the magnets Fe and FeSn, at 1.7 and 2.6 times the measured."}, "notes": ["BoltzTraP2 interpolated the bands from 398 irreducible k-points. The sums over the Fermi surface are at 300 K, without spin–orbit coupling. The plasma frequency is Drude's, unscreened. All electrons are taken to have one mean free path λ, which isn't calculated. Correlations that make electrons heavier are left out."], "values": {"plasma_frequency_eV": 1.1, "rms_fermi_velocity_1e5_m_per_s": 1.57, "resistivity_times_mean_free_path_1e-16_ohm_m2": 66.3, "lowest_plasma_frequency_eV": 0.96, "highest_plasma_frequency_eV": 1.27, "resistivity_times_mean_free_path_along_best_axis_1e-16_ohm_m2": 58.9, "resistivity_times_mean_free_path_along_worst_axis_1e-16_ohm_m2": 75.9}, "structure": {"cell": {"a": 11.232, "b": 11.13, "c": 6.325, "beta": 90.46}, "sites": [["Sc", "8f", 0.0797, 0.1871, 0.4862], ["Sc", "8f", 0.1777, 0.0774, 0.0128], ["Ir", "4e", 0, 0.9702, 0.25], ["Cl", "8f", 0.1213, 0.3032, 0.1093], ["Cl", "8f", 0.1945, 0.3878, 0.6108]], "relaxed_in": "r²SCAN", "starting_structure": "a guess, made by putting other elements into another crystal's structure, and relaxing or resizing it with learned potentials"}, "ground_state": {"method": "r²SCAN", "program": "dft", "energy_above_hull_meV_per_atom": 23, "magnetic_order": "none"}, "notes_on_the_results": {"notes": ["The plasma frequency is 1.27 eV at 13° from c, 1.05 at 13° from the normal to the bc plane and 0.96 along b, with a root mean square of 1.10. On their own k-mesh, these sums have 0.41 states per eV and atom at the Fermi level.", "The resistivity times λ is 58.9 × 10⁻¹⁶ Ω m² at 27° from c, 66.3 at 2° from [101] and 75.9 along b, with a harmonic mean of 66.3."]}, "run_times": {"this_property": ["r²SCAN single point with band energies, 5 runs (18 atoms, 120 k-points): from 20 s (bands at 55 k-points) to 79 s (bands at 320 k-points) on 16 vCPUs (Intel Xeon), summing to 4.5 min.", "BoltzTraP2, band interpolation and Boltzmann transport, 3 runs (18 atoms): from 2 s (4 bands, 55 irreducible k-points) to 3 s (5 bands, 398 irreducible k-points) on 4 vCPUs (AMD EPYC), summing to 7 s.", "Together these used 73 vCPU-minutes."]}}